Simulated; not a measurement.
{"formula": "Na3AgGe", "space_group": "Cmcm", "property": "plasma frequency and Fermi velocity", "method": {"name": "r²SCAN", "program": "The DFT code and BoltzTraP2 26.3.1", "known_error": "In our tests on 28 metals, its plasma frequencies missed the measured ones by 13% in the median and were mostly too high, most of all in the magnets Fe and FeSn, at 1.7 and 2.6 times the measured."}, "notes": ["BoltzTraP2 interpolated the bands from 430 irreducible k-points. The sums over the Fermi surface are at 300 K, without spin–orbit coupling. The plasma frequency is Drude's, unscreened. All electrons are taken to have one mean free path λ, which isn't calculated. Correlations that make electrons heavier are left out."], "caution": "Some of these results are doubtful; see the notes after them.", "structure": {"cell": {"a": 5.161, "b": 10.328, "c": 8.737}, "sites": [["Na", "4c", 0, 0.4381, 0.25], ["Na", "8f", 0, 0.2883, 0.5782], ["Ag", "4a", 0, 0, 0], ["Ge", "4c", 0, 0.1316, 0.25]], "relaxed_in": "r²SCAN", "starting_structure": "a guess, made by putting other elements into another crystal's structure, and relaxing or resizing it with learned potentials"}, "values": {"plasma_frequency_eV": 1.23, "rms_fermi_velocity_1e5_m_per_s": 3.26, "resistivity_times_mean_free_path_1e-16_ohm_m2": 113, "lowest_plasma_frequency_eV": 0.57, "highest_plasma_frequency_eV": 1.54, "resistivity_times_mean_free_path_along_best_axis_1e-16_ohm_m2": 73.1, "resistivity_times_mean_free_path_along_worst_axis_1e-16_ohm_m2": 390}, "ground_state": {"method": "r²SCAN", "program": "dft", "energy_above_hull_meV_per_atom": 0, "magnetic_order": "none"}, "notes_on_the_results": {"notes": ["The plasma frequency is 1.54 eV along a, 1.36 along c and 0.57 along b, with a root mean square of 1.23. On their own k-mesh, these sums have 0.13 states per eV and atom at the Fermi level.", "The resistivity times λ is 73.1 × 10⁻¹⁶ Ω m² along a, 96.6 along c and 390 along b, with a harmonic mean of 113.", "In this method it has few carriers, whose number rests on a slight overlap of the bands, so these figures are only rough."]}, "run_times": {"this_property": ["r²SCAN single point with band energies, 5 runs (10 atoms, 240 k-points): from 15 s (bands at 172 k-points) to 47 s (bands at 430 k-points) on 16 vCPUs (Intel Xeon), summing to 2.3 min.", "BoltzTraP2, band interpolation and Boltzmann transport, 3 runs (10 atoms, 4 bands): from 3 s (172 irreducible k-points) to 4 s (75 irreducible k-points) on 4 vCPUs, summing to 10 s.", "Together these used 37 vCPU-minutes."]}}